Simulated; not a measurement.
{"material": "P6₃mc ZnO(11-20) on I-42m Cu₂CdSnTe₄(101)", "family": "junctions of semiconductors and insulators", "design": {"substrate": "Cu2CdSnTe4", "film": "ZnO", "fit": 1}, "method": "One abrupt interface between two stoichiometric slabs in vacuum, at 0 K, with the film strained to the substrate. Indices are on the axes of each space group's standard setting. Each crystal was relaxed beforehand in r²SCAN+rVV10 in VASP. The learned potential PET-MAD ranked its faces and endings, and with D3 chose the arrangement, and but for magnetic metals and some other magnets set the film's thinning and inner displacements and each slab's far face, which DFT holds as they are. r²SCAN+rVV10 in our DFT code (PAW, 480 eV, dipole correction) relaxed up to 6 Å on each side of the interface, and the same atoms of each slab alone, for up to three pairs of endings. The values are those of the pair with the highest work of separation less the cost of its two cuts, which is the potential's less what the bare slabs gain in DFT. Band edges are those of the unstrained bulk crystals in HSE06, plus any spin–orbit shift from r²SCAN in VASP, lined up by the atoms' potentials in each slab's middle, and followed to the interface along any field there.", "check_against_measurements": {"summary": "The valence offsets were compared with published measurements on 103 pairs, whatever face was measured, and the conduction offsets on 40, many of them derived from measured gaps. They were 0.91 and 0.93 eV off (root mean square). Half of the valence offsets were within 0.38 eV, but 19 missed by over 1 eV, and the worst by 3.9 eV. Sorted afterwards, those with a face that is said to be made neutral by a partly filled plane, or with a warning of a field, did no better than predicting no change, and those with a gap of over 6 eV were about 1.2 eV off. The work and the dipole are unchecked. About a fifth of the library was added after this comparison: most of its magnets, ordered alloys and semimetals, every crystal of over 24 atoms, and those with Pr, Nd or a noble gas.", "properties": {"valence offset": {"bar": "missed, with a mean error in a change of 0.92 eV, against a bar of 0.35 and 1.76 for predicting no change", "least_change_taken_as_resolved": "0.95 eV"}, "conduction offset": {"bar": "missed, with a mean error in a change of 0.70 eV, against a bar of 0.35 and 1.42 for predicting no change", "least_change_taken_as_resolved": "0.95 eV"}}}, "known_limit": "Our DFT code often warns that a k-mesh, which is shifted off Γ, lacks the crystal's symmetry. For 107 bulk crystals with that warning, the HSE06 gaps were within 0.1 eV of VASP's. Its effect on the slabs is untested.", "warnings": ["Spin–orbit coupling may close or invert Cu₂CdSnTe₄'s gap, which these edges don't allow for, so they may be out by a few tenths of an eV.", "Nothing tests how far the two crystals would react in time, or whether this interface could be grown. Other faces, endings or oxygen contents can give very different values."], "caution": "Some of these results are doubtful; see the notes after them.", "substrate": {"formula": "Cu2CdSnTe4", "space_group": "I-42m", "lattice_lengths_A": [6.214, 6.214, 12.35], "face": "(101)", "cells_in_the_ending": 1, "outer_planes_before_relaxing": "Te, Sn at 0.6 Å, Te at 1.2 Å, Cu at 2.0 Å", "on_the_relaxed_bare_face": "each element's outermost atom lies at a depth of 0.0 Å for Te, 1.1 Å for Sn, 1.8 Å for Cu and 3.2 Å for Cd", "hse06_gap_eV": 0.51, "r2scan_rvv10_gap_without_spin_orbit_coupling_eV": 0.17, "spin_orbit_coupling_included": true, "bare_ionisation_energy_eV": 5.11, "bare_electron_affinity_eV": 4.6}, "film": {"formula": "ZnO", "space_group": "P6_3mc", "lattice_lengths_A": [3.232, 3.232, 5.202], "face": "(11-20)", "cells_in_the_ending": 1, "outer_planes_before_relaxing": "Zn₂O₂, Zn₂O₂ at 1.6 Å", "on_the_relaxed_bare_face": "each element's outermost atom lies at a depth of 0.0 Å for O and 0.2 Å for Zn", "note": "The lattice lengths are the unstrained crystal's, and the bare levels the strained film's.", "hse06_gap_eV": 2.52, "r2scan_rvv10_gap_without_spin_orbit_coupling_eV": 1.19, "spin_orbit_coupling_included": true, "bare_ionisation_energy_eV": 7.17, "bare_electron_affinity_eV": 4.65}, "fit": "3 cells of ZnO(11-20) on 2 of Cu₂CdSnTe₄(101), with [1-10-1] along [11-1], in 85.9 Å² and 232 atoms; the film is strained by +1.2% and −2.9% in the plane and +0.8% along its normal", "values": {"valence_offset_eV": -1.6, "conduction_offset_eV": 0.41, "work_of_separation_J_per_m2": 0.78, "shortest_distance_across_A": 2.14, "interface_dipole_eV": 0.46, "alignment": "straddling (type I), with the lower conduction edge in Cu₂CdSnTe₄ and the higher valence edge in Cu₂CdSnTe₄"}, "standard_errors": {}, "definitions": {"valence_offset_eV": "The film's valence edge less the substrate's.", "conduction_offset_eV": "The film's conduction edge less the substrate's.", "work_of_separation_J_per_m2": "The energy to part the interface into two relaxed slabs, with the film still strained.", "shortest_distance_across_A": "The shortest distance between an atom of the substrate and one of the film.", "interface_dipole_eV": "How far joining raises the film's levels against the substrate's, from where a common vacuum level puts them."}, "search": ["the learned potential PET-MAD, with D3's dispersion, relaxed 32 placings of 2 pairs of endings, and has a work of separation of 0.81 J/m² for this one", "Cu₂CdSnTe₄ ends, before relaxing and in one cell of its face, in Te, Sn at 0.6 Å, Te at 1.2 Å, Cu at 2.0 Å", "ZnO ends, before relaxing and in one cell of its face, in Zn₂O₂, Zn₂O₂ at 1.6 Å"], "other_endings": ["in the same DFT with Cu₂CdSnTe₄ ending in Cu, Te at 0.8 Å, Cd at 1.4 Å, Te at 2.0 Å, which ranks 0.06 J/m² behind: valence offset −1.83 eV, conduction offset +0.18 eV, dipole +0.15 eV and work of separation 0.72 J/m², with a bare ionisation energy of 5.19 eV for Cu₂CdSnTe₄ and O–Cu nearest across (its joined cell's furthest atom, of Cu, moved 1.49 Å; less sure, for a rearranged joined cell and a rearranged bare slab)"], "bonding": "shortest distance across 2.14 Å (O–Sn, the film's atom first); contacts within 1.17 times their covalent radii and 0.7 Å of both atoms' shortest: O–Sn 2.3 per nm² at 2.14–2.36 Å, Zn–Te 2.3 per nm² at 2.61–2.74 Å, Zn–Sn 1.2 per nm² at 2.74 Å", "structure": {"cell_A": [[-3.107, 6.913, 0.0], [-9.32, -6.913, 0.0], [0.0, 0.0, 57.6]], "symbols": "Cu Te Cd Te Cu Te Sn Te Cu Te Cd Te Cu Te Sn Te Cu Te Cd Te Cu Te Sn Te Cu Te Cd Te Cu Te Sn Te Cu Te Cd Te Cu Te Sn Te Cu Te Cd Te Cu Te Sn Te Cu Te Cd Te Cu Te Sn Te Cu Te Cd Te Cu Te Sn Te Zn Zn O O Zn Zn O O Zn Zn O O Zn Zn O O Zn Zn O O Zn Zn O O Zn Zn O O Zn Zn O O Zn Zn O O Zn Zn O O Zn Zn O O Zn Zn O O Zn Zn O O Zn Zn O O Zn Zn O O Zn Zn O O Zn Zn O O Zn Zn O O Zn Zn O O Zn Zn O O Zn Zn O O Zn Zn O O Zn Zn O O Zn Zn O O Zn Zn O O Zn Zn O O Zn Zn O O Zn Zn O O Zn Zn O O Zn Zn O O Zn Zn O O Zn Zn O O Zn Zn O O Zn Zn O O Zn Zn O O Zn Zn O O Zn Zn O O Zn Zn O O Zn Zn O O Zn Zn O O Zn Zn O O Zn Zn O O", "substrate_atoms": 64, "positions_from_the_learned_potential_A": [[-2.83, 5.9, 7.69], [-4.16, 0.39, 6.83], [-8.72, -4.82, 8.39], [-7.91, -2.07, 8.7], [-9.54, -0.04, 9.22], [-1.6, 1.74, 10.13], [-3.08, 4.05, 10.75], [-10.89, -0.6, 11.35], [-9.32, -5.62, 12.13], [-4.65, 3.18, 12.91], [-9.32, -1.47, 13.52], [-1.54, 0.81, 14.13], [-3.11, 2.69, 14.91], [-10.89, -2.33, 15.71], [-3.11, 6.84, 16.3], [-4.67, 2.19, 16.88], [-9.32, -2.83, 17.68], [-7.75, -0.94, 18.46], [-3.11, 1.33, 19.07], [-10.86, -3.31, 19.68], [-3.11, 5.48, 20.46], [-4.67, 0.46, 21.26], [-9.32, -4.19, 21.85], [-7.78, -1.93, 22.43], [-9.37, -0.1, 23.29], [-1.51, 1.83, 24.0], [-3.21, 4.03, 24.74], [-10.75, -0.79, 25.35], [-9.06, -5.64, 25.78], [-4.9, 3.49, 26.9], [-9.51, -1.11, 27.97], [-1.51, 1.26, 27.59], [-5.93, -1.01, 7.69], [-10.38, 0.39, 6.83], [-5.61, 2.09, 8.39], [-4.8, 4.84, 8.7], [-3.33, -0.04, 9.22], [-7.81, 1.74, 10.13], [-6.19, -2.86, 10.75], [-4.68, -0.6, 11.35], [-6.21, 1.29, 12.13], [-7.75, -3.74, 12.91], [-3.11, -1.47, 13.52], [-7.75, 0.81, 14.13], [-6.21, -4.22, 14.91], [-4.67, -2.33, 15.71], [-6.21, -0.07, 16.3], [-7.78, -4.72, 16.88], [-6.21, 4.09, 17.68], [-1.54, -0.94, 18.46], [-9.32, 1.33, 19.07], [-4.65, -3.31, 19.68], [-6.21, -1.43, 20.46], [-10.89, 0.46, 21.26], [-6.21, 2.72, 21.85], [-4.67, 4.98, 22.43], [-3.13, -0.04, 23.28], [-7.87, 1.91, 23.88], [-6.08, -2.59, 24.62], [-4.69, -0.31, 25.3], [-6.3, 1.64, 25.87], [-7.43, -3.9, 26.67], [-3.15, -1.04, 27.7], [-8.34, 1.56, 27.72], [-5.73, 4.8, 50.52], [-10.17, -1.51, 50.52], [-1.07, 0.72, 50.77], [-1.84, 3.83, 50.77], [-2.93, 3.7, 49.18], [-0.45, -0.17, 49.18], [-10.94, -0.42, 49.12], [-4.41, 4.97, 49.12], [-5.5, 4.84, 47.48], [-10.3, -1.32, 47.48], [-1.11, 0.72, 47.52], [-1.82, 3.8, 47.52], [-2.89, 3.69, 45.88], [-0.47, -0.15, 45.88], [-10.96, -0.41, 45.88], [-4.39, 4.96, 45.88], [-5.48, 4.84, 44.25], [-10.31, -1.3, 44.25], [-1.12, 0.74, 44.25], [-1.8, 3.81, 44.25], [-2.89, 3.69, 42.62], [-0.47, -0.15, 42.62], [-10.96, -0.41, 42.62], [-4.39, 4.96, 42.62], [-5.48, 4.84, 40.99], [-10.31, -1.3, 40.99], [-1.12, 0.74, 40.99], [-1.8, 3.81, 40.99], [-2.89, 3.69, 39.36], [-0.47, -0.15, 39.37], [-10.96, -0.41, 39.37], [-4.39, 4.96, 39.36], [-5.48, 4.84, 37.73], [-10.31, -1.3, 37.74], [-1.12, 0.74, 37.74], [-1.8, 3.81, 37.73], [-2.89, 3.69, 36.11], [-0.47, -0.15, 36.11], [-10.96, -0.41, 36.11], [-4.39, 4.96, 36.11], [-5.49, 4.84, 34.48], [-10.3, -1.3, 34.48], [-1.12, 0.74, 34.49], [-1.8, 3.82, 34.48], [-2.91, 3.69, 32.87], [-0.48, -0.17, 32.88], [-10.96, -0.4, 32.85], [-4.41, 4.95, 32.85], [-5.49, 4.89, 31.19], [-10.33, -1.28, 31.23], [-1.09, 0.74, 31.27], [-1.83, 3.85, 31.21], [-3.18, 3.7, 29.8], [-0.4, -0.01, 29.56], [-10.84, -0.39, 29.48], [-4.34, 5.16, 29.64], [-9.88, -4.42, 50.52], [-8.1, 3.09, 50.52], [-8.32, -1.58, 50.77], [-9.09, 1.53, 50.77], [-10.17, 1.39, 49.18], [-7.7, -2.48, 49.18], [-5.76, -2.73, 49.12], [-8.55, -4.25, 49.12], [-9.64, -4.38, 47.48], [-5.13, -3.62, 47.48], [-8.36, -1.58, 47.52], [-9.07, 1.5, 47.52], [-10.14, 1.38, 45.88], [-7.72, -2.46, 45.88], [-5.78, -2.72, 45.88], [-8.54, -4.26, 45.88], [-9.63, -4.38, 44.25], [-5.14, -3.61, 44.25], [-8.37, -1.57, 44.25], [-9.05, 1.5, 44.25], [-10.14, 1.38, 42.62], [-7.72, -2.46, 42.62], [-5.78, -2.72, 42.62], [-8.54, -4.26, 42.62], [-9.63, -4.38, 40.99], [-5.14, -3.61, 40.99], [-8.37, -1.57, 40.99], [-9.05, 1.5, 40.99], [-10.14, 1.38, 39.36], [-7.72, -2.46, 39.37], [-5.78, -2.72, 39.37], [-8.54, -4.26, 39.36], [-9.63, -4.38, 37.73], [-5.14, -3.61, 37.74], [-8.37, -1.57, 37.74], [-9.05, 1.5, 37.73], [-10.14, 1.38, 36.11], [-7.72, -2.46, 36.11], [-5.78, -2.72, 36.11], [-8.54, -4.26, 36.11], [-9.64, -4.37, 34.49], [-5.13, -3.61, 34.49], [-8.36, -1.56, 34.48], [-9.04, 1.5, 34.5], [-10.15, 1.41, 32.9], [-7.72, -2.45, 32.85], [-5.78, -2.72, 32.88], [-8.54, -4.24, 32.89], [-9.67, -4.35, 31.26], [-5.12, -3.59, 31.22], [-8.4, -1.56, 31.21], [-8.98, 1.48, 31.33], [-10.12, 1.48, 29.78], [-7.75, -2.59, 29.65], [-5.87, -2.71, 29.7], [-8.52, -4.33, 29.73], [-7.81, 0.19, 50.52], [-2.92, 0.79, 50.52], [-6.25, 3.03, 50.77], [-3.91, -0.77, 50.77], [-5.0, -0.91, 49.18], [-5.62, 2.13, 49.18], [-3.69, 1.88, 49.12], [-6.48, 0.36, 49.12], [-7.57, 0.23, 47.48], [-3.05, 0.98, 47.48], [-6.29, 3.02, 47.52], [-3.89, -0.81, 47.52], [-4.97, -0.92, 45.88], [-5.65, 2.15, 45.88], [-3.71, 1.89, 45.88], [-6.46, 0.35, 45.88], [-7.55, 0.23, 44.25], [-3.06, 1.0, 44.25], [-6.3, 3.04, 44.25], [-3.88, -0.8, 44.25], [-4.97, -0.92, 42.62], [-5.65, 2.15, 42.62], [-3.71, 1.89, 42.62], [-6.46, 0.35, 42.62], [-7.55, 0.23, 40.99], [-3.06, 1.0, 40.99], [-6.3, 3.04, 40.99], [-3.88, -0.8, 40.99], [-4.97, -0.92, 39.36], [-5.65, 2.15, 39.37], [-3.71, 1.89, 39.37], [-6.46, 0.35, 39.36], [-7.55, 0.23, 37.73], [-3.06, 1.0, 37.74], [-6.3, 3.04, 37.74], [-3.88, -0.8, 37.73], [-4.97, -0.92, 36.11], [-5.65, 2.15, 36.11], [-3.71, 1.89, 36.11], [-6.46, 0.35, 36.11], [-7.54, 0.24, 34.47], [-3.07, 0.99, 34.49], [-6.3, 3.03, 34.48], [-3.87, -0.81, 34.49], [-4.97, -0.93, 32.86], [-5.65, 2.17, 32.84], [-3.7, 1.89, 32.87], [-6.45, 0.36, 32.84], [-7.51, 0.19, 31.18], [-3.03, 0.95, 31.25], [-6.27, 3.07, 31.19], [-3.91, -0.81, 31.23], [-5.04, -1.01, 29.56], [-5.57, 1.94, 29.75], [-3.7, 1.9, 29.73], [-6.49, 0.31, 29.53]], "relaxed_positions_A": [[-2.83, 5.9, 7.69], [-4.16, 0.39, 6.83], [-8.72, -4.82, 8.39], [-7.91, -2.07, 8.7], [-9.54, -0.04, 9.22], [-1.6, 1.74, 10.13], [-3.08, 4.05, 10.75], [-10.89, -0.6, 11.35], [-9.32, -5.62, 12.13], [-4.65, 3.18, 12.91], [-9.32, -1.47, 13.52], [-1.54, 0.81, 14.13], [-3.11, 2.69, 14.91], [-10.89, -2.33, 15.71], [-3.11, 6.84, 16.3], [-4.67, 2.19, 16.88], [-9.32, -2.83, 17.68], [-7.75, -0.94, 18.46], [-3.11, 1.33, 19.07], [-10.86, -3.31, 19.68], [-3.11, 5.48, 20.46], [-4.67, 0.46, 21.26], [-9.32, -4.19, 21.85], [-7.78, -1.93, 22.43], [-9.38, -0.11, 23.27], [-1.55, 1.8, 23.98], [-3.21, 4.02, 24.71], [-10.77, -0.82, 25.36], [-9.03, -5.62, 25.71], [-4.9, 3.37, 26.83], [-9.51, -1.11, 27.97], [-1.51, 1.21, 27.54], [-5.93, -1.01, 7.69], [-10.38, 0.39, 6.83], [-5.61, 2.09, 8.39], [-4.8, 4.84, 8.7], [-3.33, -0.04, 9.22], [-7.81, 1.74, 10.13], [-6.19, -2.86, 10.75], [-4.68, -0.6, 11.35], [-6.21, 1.29, 12.13], [-7.75, -3.74, 12.91], [-3.11, -1.47, 13.52], [-7.75, 0.81, 14.13], [-6.21, -4.22, 14.91], [-4.67, -2.33, 15.71], [-6.21, -0.07, 16.3], [-7.78, -4.72, 16.88], [-6.21, 4.09, 17.68], [-1.54, -0.94, 18.46], [-9.32, 1.33, 19.07], [-4.65, -3.31, 19.68], [-6.21, -1.43, 20.46], [-10.89, 0.46, 21.26], [-6.21, 2.72, 21.85], [-4.67, 4.98, 22.43], [-3.19, -0.08, 23.3], [-7.87, 1.88, 23.88], [-6.04, -2.6, 24.55], [-4.65, -0.39, 25.4], [-6.32, 1.48, 25.85], [-7.43, -3.9, 26.6], [-2.91, -1.2, 27.9], [-8.34, 1.54, 27.68], [-5.73, 4.83, 50.51], [-10.17, -1.49, 50.51], [-1.07, 0.75, 50.76], [-1.84, 3.86, 50.76], [-2.93, 3.73, 49.17], [-0.45, -0.15, 49.17], [-10.94, -0.39, 49.11], [-4.41, 4.99, 49.11], [-5.5, 4.87, 47.47], [-10.3, -1.29, 47.47], [-1.11, 0.75, 47.51], [-1.82, 3.83, 47.5], [-2.89, 3.72, 45.87], [-0.47, -0.12, 45.87], [-10.96, -0.39, 45.87], [-4.39, 4.99, 45.87], [-5.48, 4.87, 44.24], [-10.31, -1.28, 44.24], [-1.12, 0.77, 44.24], [-1.8, 3.84, 44.24], [-2.89, 3.72, 42.61], [-0.47, -0.12, 42.61], [-10.96, -0.39, 42.61], [-4.39, 4.99, 42.61], [-5.48, 4.87, 40.98], [-10.31, -1.28, 40.98], [-1.12, 0.77, 40.98], [-1.8, 3.84, 40.98], [-2.89, 3.72, 39.35], [-0.47, -0.12, 39.35], [-10.96, -0.39, 39.35], [-4.39, 4.99, 39.35], [-5.48, 4.87, 37.72], [-10.31, -1.28, 37.73], [-1.12, 0.77, 37.73], [-1.8, 3.84, 37.72], [-2.89, 3.72, 36.09], [-0.47, -0.12, 36.1], [-10.96, -0.39, 36.1], [-4.39, 4.99, 36.09], [-5.49, 4.86, 34.47], [-10.3, -1.27, 34.47], [-1.12, 0.77, 34.48], [-1.8, 3.85, 34.46], [-2.9, 3.71, 32.86], [-0.47, -0.13, 32.87], [-10.95, -0.37, 32.84], [-4.4, 4.98, 32.83], [-5.5, 4.92, 31.2], [-10.31, -1.26, 31.23], [-1.08, 0.76, 31.25], [-1.85, 3.9, 31.17], [-3.21, 3.76, 29.78], [-0.35, 0.06, 29.57], [-10.84, -0.39, 29.48], [-4.42, 5.22, 29.57], [-9.88, -4.39, 50.51], [-8.1, 3.12, 50.51], [-8.32, -1.56, 50.76], [-9.09, 1.56, 50.76], [-10.17, 1.42, 49.17], [-7.7, -2.45, 49.17], [-5.76, -2.7, 49.11], [-8.55, -4.22, 49.11], [-9.64, -4.35, 47.47], [-5.13, -3.6, 47.47], [-8.36, -1.56, 47.51], [-9.07, 1.53, 47.5], [-10.14, 1.41, 45.87], [-7.72, -2.43, 45.87], [-5.78, -2.69, 45.87], [-8.53, -4.23, 45.87], [-9.63, -4.35, 44.24], [-5.13, -3.58, 44.24], [-8.37, -1.54, 44.24], [-9.05, 1.53, 44.24], [-10.14, 1.41, 42.61], [-7.72, -2.43, 42.61], [-5.78, -2.69, 42.61], [-8.53, -4.23, 42.61], [-9.63, -4.35, 40.98], [-5.13, -3.58, 40.98], [-8.37, -1.54, 40.98], [-9.05, 1.53, 40.98], [-10.14, 1.41, 39.35], [-7.72, -2.43, 39.35], [-5.78, -2.69, 39.35], [-8.53, -4.23, 39.35], [-9.63, -4.35, 37.72], [-5.13, -3.58, 37.73], [-8.37, -1.54, 37.73], [-9.05, 1.53, 37.72], [-10.14, 1.41, 36.09], [-7.72, -2.43, 36.1], [-5.78, -2.69, 36.1], [-8.53, -4.23, 36.09], [-9.64, -4.35, 34.49], [-5.13, -3.59, 34.48], [-8.36, -1.53, 34.46], [-9.04, 1.53, 34.49], [-10.16, 1.44, 32.89], [-7.71, -2.43, 32.84], [-5.77, -2.7, 32.86], [-8.55, -4.21, 32.87], [-9.68, -4.31, 31.25], [-5.11, -3.57, 31.2], [-8.39, -1.54, 31.21], [-8.98, 1.51, 31.32], [-10.11, 1.49, 29.77], [-7.73, -2.58, 29.65], [-5.85, -2.68, 29.67], [-8.52, -4.31, 29.73], [-7.8, 0.22, 50.51], [-2.92, 0.82, 50.51], [-6.25, 3.05, 50.76], [-3.91, -0.75, 50.76], [-5.0, -0.88, 49.17], [-5.62, 2.16, 49.17], [-3.69, 1.91, 49.11], [-6.48, 0.39, 49.11], [-7.57, 0.26, 47.47], [-3.05, 1.01, 47.47], [-6.29, 3.05, 47.51], [-3.89, -0.78, 47.5], [-4.96, -0.89, 45.87], [-5.65, 2.18, 45.87], [-3.71, 1.92, 45.87], [-6.46, 0.38, 45.87], [-7.55, 0.26, 44.24], [-3.06, 1.03, 44.24], [-6.3, 3.07, 44.24], [-3.87, -0.77, 44.24], [-4.96, -0.89, 42.61], [-5.65, 2.18, 42.61], [-3.71, 1.92, 42.61], [-6.46, 0.38, 42.61], [-7.55, 0.26, 40.98], [-3.06, 1.03, 40.98], [-6.3, 3.07, 40.98], [-3.87, -0.77, 40.98], [-4.96, -0.89, 39.35], [-5.65, 2.18, 39.35], [-3.71, 1.92, 39.35], [-6.46, 0.38, 39.35], [-7.55, 0.26, 37.72], [-3.06, 1.03, 37.73], [-6.3, 3.07, 37.73], [-3.87, -0.77, 37.72], [-4.96, -0.89, 36.09], [-5.65, 2.18, 36.1], [-3.71, 1.92, 36.1], [-6.46, 0.38, 36.09], [-7.54, 0.27, 34.45], [-3.07, 1.02, 34.48], [-6.29, 3.06, 34.45], [-3.87, -0.78, 34.47], [-4.97, -0.9, 32.85], [-5.64, 2.19, 32.81], [-3.7, 1.92, 32.86], [-6.45, 0.39, 32.83], [-7.51, 0.22, 31.17], [-3.02, 1.0, 31.23], [-6.26, 3.09, 31.15], [-3.91, -0.76, 31.22], [-5.05, -0.97, 29.59], [-5.56, 1.99, 29.69], [-3.68, 1.96, 29.7], [-6.48, 0.35, 29.52]], "largest_force_eV_per_A": 0.047}, "notes_on_the_results": {"warnings": ["The joined cell has next to no gap in r²SCAN, so the offsets depend on how the states there are filled."]}, "run_times": ["structure search with the learned potential PET-MAD and D3 (232 atoms): 527 s on 16 vCPUs (AMD EPYC).", "r²SCAN+rVV10 potentials and edges of a bulk crystal in our DFT code, 2 runs (4 to 8 atoms): 4 to 8 s each on 16 vCPUs (AMD EPYC).", "HSE06 band edges of a bulk crystal in our DFT code, 2 runs (4 to 8 atoms): 13 to 22 s each on 16 vCPUs (Intel Xeon).", "r²SCAN+rVV10 relaxation of a slab in our DFT code, 5 runs (64 to 232 atoms): 74 to 1,464 s each on 16 vCPUs (AMD EPYC, Intel Xeon).", "r²SCAN+rVV10 single point of a slab in our DFT code, 5 runs (64 to 232 atoms): 64 to 1,573 s each on 16 vCPUs (AMD EPYC, Intel Xeon)."]}